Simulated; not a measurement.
{"material": "P6₃/mcm Ti₅Si₃(10-10) on I-42m Zr₃GeO₈(001)", "family": "metals on semiconductors and insulators", "design": {"substrate": "Zr3GeO8", "film": "Ti5Si3", "fit": 1}, "method": "One abrupt interface between two stoichiometric slabs in vacuum, at 0 K, with the film strained to the substrate. Indices are on the axes of each space group's standard setting. Each crystal was relaxed beforehand in r²SCAN+rVV10 in VASP. The learned potential PET-MAD ranked its faces and endings, and with D3 chose the arrangement, and but for magnetic metals and some other magnets set the film's thinning and inner displacements and each slab's far face, which DFT holds as they are. r²SCAN+rVV10 in our DFT code (PAW, 480 eV, dipole correction) relaxed up to 6 Å on each side of the interface, and the same atoms of each slab alone, for up to three pairs of endings. The values are those of the pair with the highest work of separation less the cost of its two cuts, which is the potential's less what the bare slabs gain in DFT. Band edges are those of the unstrained bulk crystals in HSE06, plus any spin–orbit shift from r²SCAN in VASP, lined up by the atoms' potentials in each slab's middle, and followed to the interface along any field there.", "check_against_measurements": {"summary": "The barriers were compared with published measurements on 249 pairs, whatever face was measured and with a pair's two barriers related by its measured gap, and were 0.45 eV off for electrons and 0.53 for holes (root mean square), with the largest misses on wide gaps. Their differences between two substrates under one metal beat predicting none, though for electrons only narrowly without the gaps of over 5 eV, but those between two metals on one substrate didn't: they were 0.44 eV off against 0.38, though 70% of those measured at 0.2 eV or more had the right sign. The works were compared with those of 62 pairs, mostly from liquid drops on ceramics or glass and then raised by 28% (the median by which the solid metals' calculated surface energies exceed their liquids' measured surface tensions), and were 0.76 J/m² too high on average, most of all on nitrides, SiC and diamond, and their differences were worse than predicting none (1.04 against 0.54 J/m²). The dipole is unchecked. Where two metals' barriers were calculated to differ by 0.65 eV or more, the measured difference was typically a third of that, so a ranking of metals is the calculation's, and may not hold in real contacts. The 25 electron barriers that were calculated at 0.6 eV or less, with 1.5 eV or more for holes, were 0.5 eV too low on average. About a fifth of the library was added after this comparison: most of its magnets, ordered alloys and semimetals, every crystal of over 24 atoms, and those with Pr, Nd or a noble gas. Eleven electron barriers with those metals, seven of them Cr's, were then 0.77 eV off, or 0.43 without Cr on BN, which was 2.2 eV too low. Three more were stopped unfinished.", "properties": {"electron barrier": {"bar": "missed, with an error in a change of substrate of 0.63 eV, against a bar of 0.40 and 1.31 for predicting no change", "least_change_taken_as_resolved": "0.65 eV"}, "hole barrier": {"bar": "missed, with an error in a change of substrate of 0.80 eV, against a bar of 0.40 and 1.71 for predicting no change", "least_change_taken_as_resolved": "0.8 eV"}}, "failed": {"a barrier's change between two metals on one substrate": "an error of 0.44 eV, against a bar of 0.40 and 0.38 for predicting no change", "work of separation": "an error in a change of 1.04 J/m², against a bar of 0.45 and 0.54 for predicting no change"}}, "known_limit": "Against measurements of liquid metals on crystals with a gap, this method's works of separation did worse than predicting no change. They are those of ideal, clean faces, and can be many times the measured ones, above all on diamond, SiC and nitrides. Our DFT code often warns that a k-mesh, which is shifted off Γ, lacks the crystal's symmetry. For 107 bulk crystals with that warning, the HSE06 gaps were within 0.1 eV of VASP's. Its effect on the slabs is untested.", "warnings": ["Nothing tests how far the two crystals would react in time, or whether this interface could be grown. Other faces, endings or oxygen contents can give very different values."], "caution": "Some of these results are doubtful; see the notes after them.", "substrate": {"formula": "Zr3GeO8", "space_group": "I-42m", "lattice_lengths_A": [5.009, 5.009, 10.454], "face": "(001)", "cells_in_the_ending": 1, "outer_planes_before_relaxing": "O₂, ZrGe at 0.9 Å, O₂ at 1.9 Å, O₂ at 2.6 Å", "on_the_relaxed_bare_face": "each element's outermost atom lies at a depth of 0.0 Å for O, 0.7 Å for Ge and 0.9 Å for Zr", "hse06_gap_eV": 5.72, "r2scan_rvv10_gap_without_spin_orbit_coupling_eV": 4.58, "spin_orbit_coupling_included": true, "bare_ionisation_energy_eV": 8.66, "bare_electron_affinity_eV": 2.94}, "film": {"formula": "Ti5Si3", "space_group": "P6_3/mcm", "lattice_lengths_A": [7.44, 7.44, 5.104], "face": "(10-10)", "cells_in_the_ending": 1, "outer_planes_before_relaxing": "Ti₂, Ti₂ at 0.5 Å, Si₂ at 0.9 Å, Si₂ at 2.3 Å", "on_the_relaxed_bare_face": "each element's outermost atom lies at a depth of 0.0 Å for Ti and 0.7 Å for Si", "note": "The lattice lengths are the unstrained crystal's, and the bare levels the strained film's.", "bare_work_function_eV": 3.72}, "fit": "2 cells of Ti₅Si₃(10-10) on 3 of Zr₃GeO₈(001), with [0001] along [100], in 75.3 Å² and 208 atoms; the film is strained by +1.0% and −1.9% in the plane and +0.1% along its normal", "values": {"electron_barrier_eV": 1.2, "hole_barrier_eV": 4.51, "work_of_separation_J_per_m2": 3.09, "shortest_distance_across_A": 1.91, "interface_dipole_eV": -0.42}, "standard_errors": {}, "definitions": {"electron_barrier_eV": "The substrate's conduction edge less the Fermi level.", "hole_barrier_eV": "The Fermi level less the substrate's valence edge.", "work_of_separation_J_per_m2": "The energy to part the interface into two relaxed slabs, with the film still strained.", "shortest_distance_across_A": "The shortest distance between an atom of the substrate and one of the film.", "interface_dipole_eV": "How far joining raises the film's levels against the substrate's, from where a common vacuum level puts them."}, "search": ["the learned potential PET-MAD, with D3's dispersion, relaxed 48 placings of 6 pairs of endings, and has a work of separation of 3.13 J/m² for this one", "Zr₃GeO₈ ends, before relaxing and in one cell of its face, in O₂, ZrGe at 0.9 Å, O₂ at 1.9 Å, O₂ at 2.6 Å", "Ti₅Si₃ ends, before relaxing and in one cell of its face, in Ti₂, Ti₂ at 0.5 Å, Si₂ at 0.9 Å, Si₂ at 2.3 Å"], "other_endings": ["in the same DFT with Zr₃GeO₈ ending in O₂, Zr₂ at 1.0 Å, O₂ at 1.9 Å, O₂ at 2.6 Å, which ranks 0.34 J/m² behind: electron barrier 1.04 eV, hole barrier 4.67 eV, dipole −0.42 eV and work of separation 2.75 J/m², with a bare ionisation energy of 8.82 eV for Zr₃GeO₈ and Ti–O nearest across (its joined cell's furthest atom, of O, moved 1.09 Å)", "in the same DFT with Ti₅Si₃ ending in Si₂, Ti₂ at 0.4 Å, Ti₂ at 0.9 Å, Ti₂Si₂ at 2.5 Å, which ranks 1.24 J/m² behind: electron barrier 1.17 eV, hole barrier 4.55 eV, dipole +0.55 eV and work of separation 1.79 J/m², with a bare work function of 4.66 eV for Ti₅Si₃ and Si–O nearest across (its joined cell's furthest atom, of O, moved 1.72 Å; less sure, for a rearranged joined cell and the start of a reaction or of mixing)"], "bonding": "shortest distance across 1.91 Å (Ti–O, the film's atom first); contacts within 1.17 times their covalent radii and 0.7 Å of both atoms' shortest: Ti–O 14.6 per nm² at 1.91–2.60 Å, Ti–Ge 1.3 per nm² at 2.78 Å", "structure": {"cell_A": [[5.009, 0.0, 0.0], [0.0, 15.027, 0.0], [0.0, 0.0, 46.08]], "symbols": "O O Zr Zr O O O O Zr Ge O O O O Zr Zr O O O O Zr Ge O O O O Zr Zr O O O O Zr Ge O O O O Zr Zr O O O O Zr Ge O O O O Zr Zr O O O O Zr Ge O O O O Zr Zr O O O O Zr Ge O O O O Zr Zr O O O O Zr Ge O O O O Zr Zr O O O O Zr Ge O O O O Zr Zr O O O O Zr Ge O O O O Zr Zr O O O O Zr Ge O O O O Zr Zr O O O O Zr Ge O O O O Zr Zr O O O O Zr Ge O O Ti Ti Si Si Ti Ti Ti Ti Si Si Si Si Ti Ti Ti Ti Ti Ti Si Si Ti Ti Ti Ti Si Si Si Si Ti Ti Ti Ti Ti Ti Si Si Ti Ti Ti Ti Si Si Si Si Ti Ti Ti Ti Ti Ti Si Si Ti Ti Ti Ti Si Si Si Si Ti Ti Ti Ti", "substrate_atoms": 144, "positions_from_the_learned_potential_A": [[1.16, 1.18, 6.59], [3.84, 3.85, 6.59], [5.0, 2.51, 7.55], [2.5, 0.01, 7.55], [3.5, 1.51, 8.44], [1.5, 3.51, 8.44], [1.07, 1.08, 9.27], [3.94, 3.93, 9.27], [2.5, 2.51, 10.15], [5.01, 0.0, 10.18], [1.08, 3.93, 11.09], [3.93, 1.08, 11.09], [3.49, 3.49, 11.83], [1.52, 1.52, 11.83], [2.5, 0.0, 12.78], [0.0, 2.5, 12.78], [0.99, 4.02, 13.74], [4.02, 0.99, 13.74], [3.57, 3.57, 14.46], [1.44, 1.44, 14.46], [0.0, 0.0, 15.4], [2.5, 2.5, 15.4], [3.57, 1.44, 16.34], [1.44, 3.57, 16.34], [0.99, 0.99, 17.06], [4.02, 4.02, 17.06], [0.0, 2.5, 18.01], [2.5, 0.0, 18.01], [3.49, 1.52, 18.96], [1.52, 3.49, 18.96], [1.07, 1.07, 19.69], [3.94, 3.94, 19.69], [2.5, 2.5, 20.63], [0.0, 0.0, 20.63], [1.05, 3.97, 21.64], [3.96, 1.04, 21.63], [3.53, 3.5, 22.31], [1.52, 1.52, 22.29], [2.43, 14.98, 23.17], [0.05, 2.56, 23.22], [1.55, 3.69, 24.25], [3.69, 1.26, 24.22], [4.11, 3.52, 25.08], [1.25, 1.33, 24.99], [4.81, 0.16, 25.82], [2.64, 2.49, 25.43], [3.37, 1.45, 26.81], [1.91, 3.54, 26.78], [1.16, 6.19, 6.59], [3.84, 8.86, 6.59], [5.0, 7.52, 7.55], [2.5, 5.02, 7.55], [3.5, 6.52, 8.44], [1.5, 8.52, 8.44], [1.07, 6.09, 9.27], [3.94, 8.94, 9.27], [2.5, 7.51, 10.15], [5.01, 5.01, 10.18], [1.08, 8.94, 11.09], [3.93, 6.09, 11.09], [3.49, 8.5, 11.83], [1.52, 6.53, 11.83], [2.5, 5.01, 12.78], [0.0, 7.51, 12.78], [0.99, 9.03, 13.74], [4.02, 5.99, 13.74], [3.57, 8.58, 14.46], [1.44, 6.44, 14.46], [0.0, 5.01, 15.4], [2.5, 7.51, 15.4], [3.57, 6.44, 16.34], [1.44, 8.58, 16.34], [0.99, 5.99, 17.06], [4.02, 9.03, 17.06], [0.0, 7.51, 18.01], [2.5, 5.01, 18.01], [3.49, 6.53, 18.96], [1.52, 8.5, 18.96], [1.07, 6.08, 19.69], [3.94, 8.95, 19.69], [2.5, 7.51, 20.63], [0.0, 5.01, 20.63], [1.0, 8.94, 21.65], [3.94, 6.1, 21.56], [3.39, 8.48, 22.44], [1.54, 6.54, 22.27], [2.66, 5.13, 23.21], [5.0, 7.49, 23.17], [0.67, 8.94, 24.38], [4.37, 5.87, 24.12], [3.17, 8.65, 25.37], [1.85, 6.18, 24.92], [0.44, 4.91, 25.83], [2.46, 7.2, 26.37], [3.99, 6.09, 26.78], [0.39, 8.88, 27.38], [1.16, 11.19, 6.59], [3.84, 13.87, 6.59], [5.0, 12.53, 7.55], [2.5, 10.03, 7.55], [3.5, 11.53, 8.44], [1.5, 13.53, 8.44], [1.07, 11.09, 9.27], [3.94, 13.95, 9.27], [2.5, 12.52, 10.15], [5.01, 10.02, 10.18], [1.08, 13.95, 11.09], [3.93, 11.1, 11.09], [3.49, 13.51, 11.83], [1.52, 11.54, 11.83], [2.5, 10.02, 12.78], [0.0, 12.52, 12.78], [0.99, 14.04, 13.74], [4.02, 11.0, 13.74], [3.57, 13.59, 14.46], [1.44, 11.45, 14.46], [0.0, 10.02, 15.4], [2.5, 12.52, 15.4], [3.57, 11.45, 16.34], [1.44, 13.59, 16.34], [0.99, 11.0, 17.06], [4.02, 14.04, 17.06], [0.0, 12.52, 18.01], [2.5, 10.02, 18.01], [3.49, 11.54, 18.96], [1.52, 13.51, 18.96], [1.07, 11.09, 19.69], [3.94, 13.96, 19.69], [2.5, 12.52, 20.63], [0.0, 10.02, 20.63], [1.06, 13.96, 21.59], [3.98, 11.12, 21.55], [3.46, 13.49, 22.29], [1.5, 11.48, 22.36], [2.22, 9.87, 23.39], [4.89, 12.36, 23.18], [0.98, 13.84, 24.18], [3.67, 11.04, 24.17], [3.41, 13.82, 24.93], [1.04, 11.39, 25.0], [4.49, 10.1, 25.94], [2.08, 12.76, 25.5], [3.21, 11.78, 26.56], [1.05, 13.68, 26.64], [0.57, 11.23, 39.38], [3.08, 7.55, 39.38], [0.57, 8.59, 39.49], [3.07, 10.19, 39.49], [0.57, 6.58, 37.91], [3.07, 12.2, 37.91], [1.82, 9.39, 37.33], [4.33, 9.39, 37.34], [3.07, 7.1, 36.94], [0.57, 11.68, 36.95], [0.57, 7.9, 35.58], [3.08, 10.87, 35.58], [1.82, 5.63, 35.18], [4.33, 5.63, 35.18], [3.08, 8.46, 34.65], [0.57, 10.32, 34.66], [0.56, 7.46, 33.09], [3.08, 11.33, 33.11], [0.58, 12.35, 33.09], [3.06, 6.4, 33.05], [0.56, 10.29, 31.58], [3.07, 8.49, 31.6], [1.86, 13.18, 30.97], [4.37, 13.16, 30.98], [3.04, 10.85, 30.67], [0.6, 7.9, 30.61], [0.64, 11.63, 29.28], [2.99, 7.22, 29.32], [1.8, 9.4, 28.79], [4.32, 9.4, 28.99], [3.17, 12.04, 28.42], [0.49, 6.78, 28.24], [0.57, 3.72, 39.38], [3.08, 0.04, 39.38], [0.57, 1.07, 39.49], [3.07, 2.68, 39.49], [0.57, 14.1, 37.91], [3.07, 4.68, 37.91], [1.82, 1.88, 37.33], [4.33, 1.88, 37.34], [3.07, 14.61, 36.94], [0.57, 4.17, 36.95], [0.57, 0.39, 35.58], [3.08, 3.36, 35.58], [1.82, 13.15, 35.18], [4.33, 13.15, 35.18], [3.08, 0.95, 34.65], [0.57, 2.8, 34.66], [0.59, 0.04, 33.05], [3.06, 3.71, 32.99], [0.55, 4.79, 33.04], [3.1, 14.01, 33.07], [0.56, 2.85, 31.37], [3.13, 0.97, 31.43], [1.78, 5.59, 30.88], [4.29, 5.63, 30.88], [3.08, 3.33, 30.38], [0.64, 0.47, 30.53], [0.41, 4.2, 29.04], [3.14, 14.57, 29.15], [1.88, 1.97, 28.41], [4.36, 1.76, 28.59], [2.94, 4.82, 28.19], [0.68, 14.06, 28.47]], "relaxed_positions_A": [[1.16, 1.18, 6.59], [3.84, 3.85, 6.59], [5.0, 2.51, 7.55], [2.5, 0.01, 7.55], [3.5, 1.51, 8.44], [1.5, 3.51, 8.44], [1.07, 1.08, 9.27], [3.94, 3.93, 9.27], [2.5, 2.51, 10.15], [5.01, 0.0, 10.18], [1.08, 3.93, 11.09], [3.93, 1.08, 11.09], [3.49, 3.49, 11.83], [1.52, 1.52, 11.83], [2.5, 0.0, 12.78], [0.0, 2.5, 12.78], [0.99, 4.02, 13.74], [4.02, 0.99, 13.74], [3.57, 3.57, 14.46], [1.44, 1.44, 14.46], [0.0, 0.0, 15.4], [2.5, 2.5, 15.4], [3.57, 1.44, 16.34], [1.44, 3.57, 16.34], [0.99, 0.99, 17.06], [4.02, 4.02, 17.06], [0.0, 2.5, 18.01], [2.5, 0.0, 18.01], [3.49, 1.52, 18.96], [1.52, 3.49, 18.96], [1.07, 1.07, 19.69], [3.94, 3.94, 19.69], [2.5, 2.5, 20.63], [0.0, 0.0, 20.63], [1.05, 3.95, 21.59], [3.96, 1.07, 21.58], [3.52, 3.52, 22.3], [1.51, 1.52, 22.27], [2.4, 14.99, 23.22], [0.04, 2.58, 23.21], [1.53, 3.7, 24.23], [3.7, 1.27, 24.21], [4.04, 3.57, 24.99], [1.26, 1.36, 25.01], [4.84, 0.12, 25.79], [2.65, 2.49, 25.45], [3.46, 1.46, 26.78], [1.88, 3.46, 26.81], [1.16, 6.19, 6.59], [3.84, 8.86, 6.59], [5.0, 7.52, 7.55], [2.5, 5.02, 7.55], [3.5, 6.52, 8.44], [1.5, 8.52, 8.44], [1.07, 6.09, 9.27], [3.94, 8.94, 9.27], [2.5, 7.51, 10.15], [5.01, 5.01, 10.18], [1.08, 8.94, 11.09], [3.93, 6.09, 11.09], [3.49, 8.5, 11.83], [1.52, 6.53, 11.83], [2.5, 5.01, 12.78], [0.0, 7.51, 12.78], [0.99, 9.03, 13.74], [4.02, 5.99, 13.74], [3.57, 8.58, 14.46], [1.44, 6.44, 14.46], [0.0, 5.01, 15.4], [2.5, 7.51, 15.4], [3.57, 6.44, 16.34], [1.44, 8.58, 16.34], [0.99, 5.99, 17.06], [4.02, 9.03, 17.06], [0.0, 7.51, 18.01], [2.5, 5.01, 18.01], [3.49, 6.53, 18.96], [1.52, 8.5, 18.96], [1.07, 6.08, 19.69], [3.94, 8.95, 19.69], [2.5, 7.51, 20.63], [0.0, 5.01, 20.63], [1.06, 8.97, 21.59], [3.96, 6.1, 21.56], [3.53, 8.54, 22.18], [1.6, 6.6, 22.37], [2.72, 5.18, 23.31], [5.01, 7.64, 23.25], [1.06, 9.0, 24.32], [4.43, 5.95, 24.15], [3.65, 8.74, 24.69], [1.9, 6.12, 25.06], [0.47, 4.89, 25.84], [2.45, 7.07, 26.71], [3.98, 5.84, 26.96], [0.27, 8.83, 27.32], [1.16, 11.19, 6.59], [3.84, 13.87, 6.59], [5.0, 12.53, 7.55], [2.5, 10.03, 7.55], [3.5, 11.53, 8.44], [1.5, 13.53, 8.44], [1.07, 11.09, 9.27], [3.94, 13.95, 9.27], [2.5, 12.52, 10.15], [5.01, 10.02, 10.18], [1.08, 13.95, 11.09], [3.93, 11.1, 11.09], [3.49, 13.51, 11.83], [1.52, 11.54, 11.83], [2.5, 10.02, 12.78], [0.0, 12.52, 12.78], [0.99, 14.04, 13.74], [4.02, 11.0, 13.74], [3.57, 13.59, 14.46], [1.44, 11.45, 14.46], [0.0, 10.02, 15.4], [2.5, 12.52, 15.4], [3.57, 11.45, 16.34], [1.44, 13.59, 16.34], [0.99, 11.0, 17.06], [4.02, 14.04, 17.06], [0.0, 12.52, 18.01], [2.5, 10.02, 18.01], [3.49, 11.54, 18.96], [1.52, 13.51, 18.96], [1.07, 11.09, 19.69], [3.94, 13.96, 19.69], [2.5, 12.52, 20.63], [0.0, 10.02, 20.63], [1.06, 13.94, 21.53], [3.98, 11.12, 21.54], [3.45, 13.53, 22.29], [1.53, 11.52, 22.27], [2.49, 9.93, 23.24], [4.99, 12.47, 23.13], [0.8, 14.06, 24.08], [3.75, 11.24, 24.15], [3.29, 13.86, 25.0], [1.15, 11.49, 24.9], [4.73, 10.01, 25.7], [2.22, 12.64, 25.69], [3.31, 11.59, 26.64], [1.03, 13.58, 26.63], [0.5, 11.09, 39.5], [3.01, 7.4, 39.5], [0.5, 8.44, 39.61], [3.0, 10.05, 39.61], [0.5, 6.44, 38.03], [3.0, 12.05, 38.03], [1.75, 9.24, 37.45], [4.26, 9.24, 37.46], [3.0, 6.95, 37.06], [0.5, 11.53, 37.07], [0.5, 7.76, 35.7], [3.01, 10.73, 35.7], [1.75, 5.49, 35.3], [4.26, 5.49, 35.3], [3.01, 8.32, 34.77], [0.5, 10.17, 34.78], [0.49, 7.33, 33.19], [3.01, 11.17, 33.2], [0.51, 12.21, 33.18], [2.99, 6.26, 33.17], [0.47, 10.16, 31.66], [2.99, 8.35, 31.7], [1.79, 13.04, 31.05], [4.3, 13.0, 31.03], [2.94, 10.69, 30.72], [0.52, 7.78, 30.69], [0.62, 11.46, 29.34], [2.88, 7.06, 29.46], [1.7, 9.2, 28.75], [4.25, 9.23, 28.96], [3.15, 11.93, 28.51], [0.35, 6.49, 28.43], [0.5, 3.57, 39.5], [3.01, -0.11, 39.5], [0.5, 0.93, 39.61], [3.0, 2.53, 39.61], [0.5, 13.95, 38.03], [3.0, 4.54, 38.03], [1.75, 1.73, 37.45], [4.26, 1.73, 37.46], [3.0, 14.47, 37.06], [0.5, 4.02, 37.07], [0.5, 0.24, 35.7], [3.01, 3.21, 35.7], [1.75, 13.0, 35.3], [4.26, 13.0, 35.3], [3.01, 0.8, 34.77], [0.5, 2.65, 34.78], [0.53, -0.11, 33.14], [2.98, 3.55, 33.11], [0.47, 4.65, 33.16], [3.04, 13.84, 33.17], [0.51, 2.68, 31.54], [3.08, 0.81, 31.55], [1.7, 5.41, 31.0], [4.21, 5.48, 30.98], [3.05, 3.16, 30.48], [0.59, 0.32, 30.6], [0.31, 3.96, 29.22], [3.03, 14.45, 29.23], [1.84, 1.85, 28.44], [4.32, 1.58, 28.62], [2.82, 4.7, 28.31], [0.58, 13.92, 28.49]], "largest_force_eV_per_A": 0.057}, "notes_on_the_results": {"warnings": ["The joined cell has rearranged, moving an atom of O in Zr₃GeO₈ by 1.3 Å, and another search could end elsewhere.", "The crystals have begun to react or mix, and the values include that. These atoms have lost at least half of their shortest bonds to their own crystal, and are bonded to the other: 1 Ge of Zr₃GeO₈ (from O to Ti) and 1 O of Zr₃GeO₈ (from Ge to Ti)."]}, "run_times": ["structure search with the learned potential PET-MAD and D3 (208 atoms): 481 s on 16 vCPUs (Intel Xeon).", "r²SCAN+rVV10 potentials and edges of a bulk crystal in our DFT code (12 atoms): 9 s on 16 vCPUs (Intel Xeon).", "HSE06 band edges of a bulk crystal in our DFT code (12 atoms): 13 s on 16 vCPUs (AMD EPYC).", "r²SCAN+rVV10 relaxation of a slab in our DFT code, 7 runs (64 to 208 atoms): 95 to 2,084 s each on 16 vCPUs (AMD EPYC, Intel Xeon).", "r²SCAN+rVV10 single point of a slab in our DFT code, 7 runs (64 to 208 atoms): 61 to 1,050 s each on 16 vCPUs (Intel Xeon)."]}